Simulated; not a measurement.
{"property": "ideal tensile strength", "host": "BaTiO3", "host_structure": "tetragonal perovskite", "load": "tension along [0 0 1]", "series": ["Ideal strengths of tetragonal perovskite BaTiO3", "The ideal strength of tetragonal perovskite crystals in tension along [0 0 1]"], "definition": "The crystal is stretched along [0 0 1], which is z, with its atoms and the other five stresses relaxed. The x axis is along [1 0 0]. The ideal strength is the first peak of the true stress against the engineering strain, along a path that keeps the cell's periodicity and the symmetry that the load leaves. It is an upper bound for a crystal with no defects, and real ones usually fail far below it.", "method": "r²SCAN, PBEsol and RPBE each relaxed the crystal and followed its own path, in VASP 6.6.1 (a patched build), in a cell of 5 atoms with 256 k-points and Gaussian smearing of 0.07 eV. All values are from plane waves to 600 eV and the PAW datasets Ba_sv_GW, Ti_sv_GW and O_GW_new. Stresses were corrected for the basis's Pulay stress. An optimiser of ours relaxed whatever the load's symmetry leaves free, until what was left should change the stress by about 1% or 0.02 GPa, though a point, even the peak, can be some 6% high where the crystal is about to give way. The highest point was then nudged, within that symmetry, and relaxed again more tightly. A fall of under 2% or 0.03 GPa isn't counted as a peak. The peak is the highest calculated point, so its strain can be off by half a step, and its stress can be about 2% low. HSE06 is a single point at r²SCAN's peak, on 54 k-points. Its stress is the slope of its energy along that path, with r²SCAN's change to the finer mesh added, so it only estimates its own peak. The runs had no spin. Gaps are those on the k-mesh. There is no spin–orbit coupling, zero-point motion or temperature.", "known_errors": "On the cases calculated so far, the main method missed its check against published measurements, most of them taken from abstracts or at second hand: the limit in tension should be at least the strength of the best whiskers, nanowires and sheets, and was 2.4 times that at the median of 31 axes. But it was over 10% below in 5, mostly fcc metals along [1 1 0], whose measurements are themselves doubtful. Over all, the order was right in 84% of the pairs whose measurements differ by over 30%. In a sample of cases, a finer k-mesh with less smearing moved most peaks by under 1%, but several metals' by up to 7%. Where a curve pauses, the mesh can also decide whether that pause counts as the first peak, and so change the value severalfold. Single points in a second code, our DFT code, on the same structures gave most peak stresses within 2%, and all over 1 GPa within 6%. Where PBEsol's peak was estimated in the same way as HSE06's, as a test, it missed that functional's own by 1% at the median, but by over 10% in a few cases.", "doubts": ["Some of these results are doubtful; see the notes after them."], "peak_stress_GPa": {"r2SCAN": 19.2, "PBEsol": 4.02, "RPBE": 12.0, "HSE06": 17.7}, "agreement": "The methods span 15.2 GPa, or 115% of their mean size.", "strain_at_the_peak_percent": {"r2SCAN": 53.6, "PBEsol": 10.0, "RPBE": 40.0}, "how_the_path_ends": {"r2SCAN, PBEsol and RPBE": "The stress passes through a smooth peak."}, "earlier_instability": "Whether a distortion that the path forbids sets in earlier wasn't tested.", "unstrained_crystal": {"space_group": "P4mm (99)", "conventional_cell_to_which_the_indices_refer": {"r2SCAN": {"a_ang": 3.971, "c_ang": 4.118}, "PBEsol": {"a_ang": 3.956, "c_ang": 4.046}, "RPBE": {"a_ang": 3.987, "c_ang": 4.439}}, "structure_r2SCAN": {"cell_ang": [[3.971, 0.0, 0.0], [0.0, 3.971, 0.0], [0.0, 0.0, 4.118]], "atoms_ang": ["Ba 0.000 0.000 0.001", "Ti 1.986 1.986 1.984", "O 1.986 1.986 0.166", "O 1.986 0.000 2.153", "O 0.000 1.986 2.153"]}}, "path_r2SCAN": {"columns": ["strain_percent", "stress_GPa", "energy_meV_per_atom", "volume_change_percent", "strain_along_x_percent", "strain_along_y_percent", "the_Ba–O_bond_that_stretches_most_ang", "gap_eV"], "rows": ["0.0 | 0.01 | 0.0 | 0.0 | 0.0 | 0.0 | 2.813 | 2.22", "1.0 | 0.75 | 0.3 | 0.6 | -0.2 | -0.2 | 2.809 | 2.22", "2.5 | 1.64 | 1.9 | 1.4 | -0.5 | -0.5 | 2.803 | 2.23", "5.0 | 2.68 | 6.3 | 2.9 | -1.0 | -1.0 | 2.796 | 2.24", "7.5 | 3.26 | 12.4 | 4.4 | -1.5 | -1.5 | 2.791 | 2.24", "8.1 | 3.4 | 14.0 | 4.7 | -1.6 | -1.6 | 2.79 | 2.25", "8.8 | 3.47 | 15.8 | 5.1 | -1.7 | -1.7 | 2.79 | 2.25", "9.4 | 3.54 | 17.5 | 5.4 | -1.8 | -1.8 | 2.789 | 2.25", "10.0 | 3.57 | 19.2 | 5.8 | -1.9 | -1.9 | 2.789 | 2.26", "10.6 | 3.62 | 21.0 | 6.1 | -2.1 | -2.1 | 2.789 | 2.26", "11.2 | 3.65 | 22.8 | 6.5 | -2.2 | -2.2 | 2.79 | 2.26", "11.9 | 3.67 | 24.6 | 6.8 | -2.3 | -2.3 | 2.79 | 2.27", "12.5 | 3.67 | 26.4 | 7.2 | -2.4 | -2.4 | 2.791 | 2.27", "15.0 | 3.72 | 33.5 | 8.6 | -2.8 | -2.8 | 2.795 | 2.28", "17.5 | 3.77 | 40.7 | 9.9 | -3.3 | -3.3 | 2.802 | 2.29", "20.0 | 3.99 | 48.1 | 11.2 | -3.7 | -3.7 | 2.811 | 2.3", "22.5 | 4.39 | 55.9 | 12.5 | -4.2 | -4.2 | 2.821 | 2.3", "25.0 | 4.92 | 64.5 | 13.8 | -4.6 | -4.6 | 2.834 | 2.29", "27.5 | 5.71 | 74.3 | 15.1 | -5.0 | -5.0 | 2.847 | 2.28", "30.0 | 6.58 | 85.5 | 16.3 | -5.4 | -5.4 | 2.863 | 2.26", "32.5 | 7.79 | 98.4 | 17.6 | -5.8 | -5.8 | 2.881 | 2.24", "35.0 | 9.04 | 113.4 | 18.9 | -6.1 | -6.1 | 2.901 | 2.12", "37.5 | 10.4 | 130.7 | 20.3 | -6.5 | -6.5 | 2.924 | 2.0", "40.0 | 11.9 | 150.4 | 21.6 | -6.8 | -6.8 | 2.95 | 1.88", "42.5 | 13.6 | 172.9 | 23.1 | -7.1 | -7.1 | 2.979 | 1.77", "45.0 | 15.3 | 198.1 | 24.7 | -7.3 | -7.3 | 3.014 | 1.67", "47.5 | 16.9 | 226.1 | 26.4 | -7.4 | -7.4 | 3.055 | 1.56", "50.0 | 18.4 | 256.6 | 28.3 | -7.5 | -7.5 | 3.105 | 1.46", "52.5 | 19.0 | 289.1 | 31.1 | -7.3 | -7.3 | 3.188 | 1.43", "53.6 | 19.2 | 303.1 | 32.2 | -7.2 | -7.2 | 3.222 | 1.42", "55.0 | 19.1 | 322.6 | 34.2 | -7.0 | -7.0 | 3.282 | 1.44", "57.5 | 18.2 | 355.6 | 37.9 | -6.4 | -6.4 | 3.4 | 1.51"]}, "path_PBEsol_strain_percent_and_stress_GPa": "0.0 0.0; 1.0 0.92; 2.5 1.99; 5.0 3.12; 7.5 3.73; 8.8 3.94; 10.0 4.02; 12.5 3.97; 15.0 3.85", "path_RPBE_strain_percent_and_stress_GPa": "0.0 0.01; 1.0 0.17; 1.38 0.23; 1.75 0.27; 2.5 0.36; 5.0 0.53; 5.6 0.56; 6.2 0.6; 6.9 0.64; 7.5 0.68; 8.1 0.73; 8.8 0.79; 9.4 0.85; 10.0 0.92; 12.5 1.32; 15.0 1.83; 17.5 2.58; 20.0 3.45; 22.5 4.5; 25.0 5.68; 27.5 6.98; 30.0 8.27; 32.5 9.64; 35.0 10.8; 37.5 11.6; 40.0 12.0; 42.5 11.7; 45.0 11.2", "at_the_highest_stress_r2SCAN": {"space_group": "P4mm (99)", "stresses_xx_yy_zz_yz_xz_xy_GPa_tension_positive": [-0.02, -0.02, 19.2, 0.0, 0.0, 0.0], "bonds_in_the_cell_with_their_lengths_unstrained_and_here_ang": ["4 Ba–O: 2.81 to 3.22", "4 Ti–O: 1.99 to 1.99", "1 Ti–O: 1.82 to 1.79", "4 Ba–O: 2.79 to 2.65"], "structure": {"cell_ang": [[3.685, 0.0, 0.0], [0.0, 3.685, 0.0], [0.0, 0.0, 6.324]], "atoms_ang": ["Ba 0.000 0.000 -0.904", "Ti 1.843 1.843 2.784", "O 1.843 1.843 0.992", "O 1.843 0.000 3.522", "O 0.000 1.843 3.522"]}}, "gaps_there_on_HSE06's_mesh_eV": {"HSE06": 2.62, "r2SCAN": 1.62}, "notes_on_the_results": {"doubts": ["In r²SCAN this structure is unstable, or nearly so, even with no load: its lowest phonon is 3.83i THz at Γ, and its stiffness's least eigenvalue 73 GPa. So the values are those of a crystal that may distort only as far as its cell and symmetry allow.", "The peak is far out, so a distortion that the path forbids may well set in much earlier.", "In r²SCAN the structure changes abruptly, or the stress dips, just past 11.9% strain and 3.67 GPa, so its highest stress may be another form's.", "The functionals peak at very different strains, so they may not fail in the same way."]}, "run_times": ["r²SCAN relaxation of the crystal, in VASP (5 atoms): 278 s on 16 vCPUs (AMD EPYC).", "r²SCAN relaxations along the path, in VASP (5 atoms): 1,261 s on 16 vCPUs (AMD EPYC).", "HSE06 single point at the peak, in VASP (5 atoms): 251 s on 32 vCPUs (AMD EPYC).", "r²SCAN single point at the peak, in VASP (5 atoms): 26 s on 16 vCPUs (AMD EPYC).", "r²SCAN phonons and stiffness of the unstrained crystal, in VASP (20 atoms): 760 s on 32 vCPUs (Intel Xeon).", "PBEsol relaxation of the crystal, in VASP (5 atoms): 70 s on 16 vCPUs (AMD EPYC).", "PBEsol relaxations along the path, in VASP (5 atoms): 178 s on 16 vCPUs (AMD EPYC).", "RPBE relaxation of the crystal, in VASP (5 atoms): 125 s on 16 vCPUs (Intel Xeon).", "RPBE relaxations along the path, in VASP (5 atoms): 642 s on 16 vCPUs (AMD EPYC)."]}